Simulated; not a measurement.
{"formula": "HfNi6Al6", "space_group": "Immm", "property": "magnetic ground state among collinear orders", "method": {"name": "r²SCAN", "program": "dft", "known_error": "On metals of V to Ni other than oxides and halides in our tests, it told rightly whether a magnet has a net moment or is an antiferromagnet in 82 of 96, made strong magnets' net moments 14% too large on average, and gave moments to 13 of 22 that have no magnetic order. Its competing phases and elements may have used any of our builds. Put on one zero, their energies agreed within 0.13 meV per atom in nine of ten, but about one magnetic run in fifty ended in another state."}, "notes": ["The moments are spins alone, and a site's is that within a sphere whose radius is about 0.4 of its atom's shortest bond.", "A label such as Ni1 counts that element's sites, in the structure's order.", "The values with spin–orbit coupling rest on a further run, with no atom moved and the spins started along c. All the others leave it out.", "The polarisation is averaged over about 0.1 eV.", "Moments that are too large can reverse the polarisation's sign, as they do in iron.", "In our tests r²SCAN made most magnetic metals' net moments too large, a few by over half. A weak moment can be several times too large, and even a large one may not be real."], "caution": "Some of these results are doubtful; see the notes after them.", "values": {"magnetic_order": "ferromagnetic", "kind_of_order_is_decided_in_this_method": false, "net_moment_μB_per_formula_unit": 0.76, "magnetisation_T": 0.053, "site_moments_μB": {"Ni1": 0.16, "Ni2": 0.13}, "spin_polarisation_at_fermi_level_percent": 26, "with_spin_orbit": {"sizes_of_spin_moments_μB": {"Ni": 0.15}, "net_spin_moment_μB_per_formula_unit": 0.89}, "without_it_on_the_same_k_points": {"sizes_of_spin_moments_μB": {"Ni": 0.16}, "net_spin_moment_μB_per_formula_unit": 0.9}, "list_of_orders": [{"order": "parallel spins", "energy_meV_per_magnetic_atom": 0}, {"order": "no moments", "energy_meV_per_magnetic_atom": 3.0}]}, "structure": {"cell": {"a": 4.851, "b": 8.174, "c": 8.445}, "sites": [["Hf", "2a", 0, 0, 0], ["Ni", "4h", 0, 0.2671, 0.5], ["Ni", "8k", 0.25, 0.25, 0.25], ["Al", "4g", 0, 0.3374, 0], ["Al", "4i", 0, 0, 0.3447], ["Al", "4j", 0.5, 0, 0.1878]], "relaxed_in": "r²SCAN", "starting_structure": "a guess, made by putting other elements into another crystal's structure, and relaxing or resizing it with learned potentials"}, "ground_state": {"method": "r²SCAN", "program": "dft", "energy_above_hull_meV_per_atom": 86}, "notes_on_the_results": {"notes": ["By their coarse meshes of k-points, the list's energies can be several meV off.", "The magnetic order is undecided, since the lowest states are too close to rank with confidence. One of them has no moments, and the values are for another. DFT often gives a metal weak moments that the real one lacks, so this one's may not be real.", "No state is clearly lower than this one, of those found from 11 collinear starts. The list's distances and energies, per Ni, are from rougher runs with fewer k-points, on the structure relaxed from parallel spins. With the two compared states relaxed and with the full k-points, the best other state lies 2.6 meV per Ni higher. One rougher run, whose opposed spins are slight within the atomic spheres, ended 1.2 meV per Ni above parallel spins, and isn't counted among the other states."]}}